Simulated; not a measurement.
{"formula": "CsMnCmSe3", "space_group": "Cmcm", "property": "altermagnetism and spin splitting", "method": {"name": "r²SCAN+rVV10", "program": "dft", "known_error": "Its classing of a given order agreed with a second analysis for all 137 antiferromagnets in our tests, so it is as sure as the calculated order and structure."}, "notes": ["These values belong to the calculated collinear order, which may well not be the real one, and another order would have others.", "The values leave out spin–orbit coupling.", "The remaining notes are on the crystal's structure and ground state.", "Nearly all the compounds of Cm from which the hull is built are copies of like elements' compounds, so a missing competing phase is likelier than usual.", "Without a U, the gap in r²SCAN+rVV10 of a compound with moments on an open d shell can be several times too narrow.", "r²SCAN+rVV10 can choose the wrong magnetic order, or give one to a crystal that really has none."], "caution": "The crystal's structure or ground state is in some doubt; see the notes after the results.", "values": {"is_altermagnet": false, "largest_spin_moment_within_a_sphere_μB": 6.74, "best_other_order_less_best_altermagnet_meV_per_magnetic_atom": -15}, "structure": {"cell": {"a": 4.236, "b": 15.719, "c": 11.197}, "sites": [["Cs", "4c", 0, 0.2606, 0.25], ["Mn", "4c", 0, 0.5406, 0.25], ["Cm", "4a", 0, 0, 0], ["Se", "4c", 0, 0.9473, 0.25], ["Se", "8f", 0, 0.3788, 0.5589]], "relaxed_in": "r²SCAN+rVV10", "starting_structure": "a guess, made by putting other elements into another crystal's structure, with its cell estimated from like compounds, by learned potentials and a fit to DFT's volumes"}, "ground_state": {"method": "r²SCAN+rVV10", "program": "dft", "energy_above_hull_meV_per_atom": 0, "magnetic_order": "antiferromagnetic", "kind_of_order_is_decided_in_this_method": false}, "notes_on_the_results": {"notes": ["In the calculated order, spins are opposed in half of the Cm–Mn pairs at 3.57 Å and in all of the Cm–Cm pairs at 4.24 Å. The real crystal's pattern can be another.", "It isn't an altermagnet, since a translation takes one spin's atoms to the other's, which makes the two spins' bands the same at every k-point. Of the orders that were searched, the best altermagnet lies 15 meV per Mn or Cm atom higher. That compares the best order of each sort on the structure and k-points of the search's rougher runs, and so leaves out what each gains by relaxing.", "The remaining notes are on the crystal's structure and ground state.", "The magnetic order is undecided, since the lowest states are too close to rank with confidence.", "In rougher runs, whose k-points may differ, another magnetic order lies only 1.0 meV per Mn or Cm atom above the one that is given, and has a gap in r²SCAN+rVV10 that is about 0.8 eV narrower.", "In its magnetic order, a distortion shifts atoms by up to 0.01 Å, which is averaged out in the structure that is given."]}}